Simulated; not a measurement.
{"material": "R-3c Ga₂O₃(0001) on P-3m1 CaMg₂As₂(0001)", "family": "junctions of semiconductors and insulators", "design": {"substrate": "CaMg2As2", "film": "Ga2O3 R-3c", "fit": 1}, "method": "One abrupt interface between two stoichiometric slabs in vacuum, at 0 K, with the film strained to the substrate. Indices are on the axes of each space group's standard setting. Each crystal was relaxed beforehand in r²SCAN+rVV10 in VASP. The learned potential PET-MAD ranked its faces and endings, and with D3 chose the arrangement, and but for magnetic metals and some other magnets set the film's thinning and inner displacements and each slab's far face, which DFT holds as they are. r²SCAN+rVV10 in our DFT code (PAW, 480 eV, dipole correction) relaxed up to 6 Å on each side of the interface, and the same atoms of each slab alone, for up to three pairs of endings. The values are those of the pair with the highest work of separation less the cost of its two cuts, which is the potential's less what the bare slabs gain in DFT. Band edges are those of the unstrained bulk crystals in HSE06, plus any spin–orbit shift from r²SCAN in VASP, lined up by the atoms' potentials in each slab's middle, and followed to the interface along any field there.", "check_against_measurements": {"summary": "The valence offsets were compared with published measurements on 103 pairs, whatever face was measured, and the conduction offsets on 40, many of them derived from measured gaps. They were 0.91 and 0.93 eV off (root mean square). Half of the valence offsets were within 0.38 eV, but 19 missed by over 1 eV, and the worst by 3.9 eV. Sorted afterwards, those with a face that is said to be made neutral by a partly filled plane, or with a warning of a field, did no better than predicting no change, and those with a gap of over 6 eV were about 1.2 eV off. The work and the dipole are unchecked. About a fifth of the library was added after this comparison: most of its magnets, ordered alloys and semimetals, every crystal of over 24 atoms, and those with Pr, Nd or a noble gas.", "properties": {"valence offset": {"bar": "missed, with a mean error in a change of 0.92 eV, against a bar of 0.35 and 1.76 for predicting no change", "least_change_taken_as_resolved": "0.95 eV"}, "conduction offset": {"bar": "missed, with a mean error in a change of 0.70 eV, against a bar of 0.35 and 1.42 for predicting no change", "least_change_taken_as_resolved": "0.95 eV"}}}, "known_limit": "Our DFT code often warns that a k-mesh, which is shifted off Γ, lacks the crystal's symmetry. For 107 bulk crystals with that warning, the HSE06 gaps were within 0.1 eV of VASP's. Its effect on the slabs is untested.", "warnings": ["Nothing tests how far the two crystals would react in time, or whether this interface could be grown. Other faces, endings or oxygen contents can give very different values."], "caution": "Some of these results are doubtful; see the notes after them.", "substrate": {"formula": "CaMg2As2", "space_group": "P-3m1", "lattice_lengths_A": [4.335, 4.335, 7.099], "face": "(0001)", "cells_in_the_ending": 1, "outer_planes_before_relaxing": "Mg, As at 0.8 Å, Ca at 2.6 Å", "on_the_relaxed_bare_face": "each element's outermost atom lies at a depth of 0.0 Å for Mg, 0.6 Å for As and 2.5 Å for Ca", "hse06_gap_eV": 1.84, "r2scan_rvv10_gap_without_spin_orbit_coupling_eV": 1.64, "spin_orbit_coupling_included": true, "bare_ionisation_energy_eV": 3.96, "bare_electron_affinity_eV": 2.12}, "film": {"formula": "Ga2O3", "space_group": "R-3c", "lattice_lengths_A": [4.985, 4.985, 13.421], "face": "(0001)", "cells_in_the_ending": 1, "outer_planes_before_relaxing": "Ga, O₃ at 0.8 Å, Ga at 1.6 Å, Ga at 2.2 Å", "on_the_relaxed_bare_face": "each element's outermost atom lies at a depth of 0.0 Å for Ga and 0.1 Å for O", "note": "The lattice lengths are the unstrained crystal's, and the bare levels the strained film's.", "hse06_gap_eV": 4.63, "r2scan_rvv10_gap_without_spin_orbit_coupling_eV": 3.53, "spin_orbit_coupling_included": true, "bare_ionisation_energy_eV": 7.99, "bare_electron_affinity_eV": 3.36}, "fit": "3 cells of Ga₂O₃(0001) on 4 of CaMg₂As₂(0001), with [01-10] along [11-20], in 65.1 Å² and 180 atoms; the film is strained by +0.4% and +0.4% in the plane and −0.2% along its normal", "values": {"valence_offset_eV": -3.78, "conduction_offset_eV": -0.98, "work_of_separation_J_per_m2": 1.86, "shortest_distance_across_A": 2.0, "interface_dipole_eV": 0.25, "alignment": "staggered (type II), with the lower conduction edge in Ga₂O₃ and the higher valence edge in CaMg₂As₂"}, "standard_errors": {}, "definitions": {"valence_offset_eV": "The film's valence edge less the substrate's.", "conduction_offset_eV": "The film's conduction edge less the substrate's.", "work_of_separation_J_per_m2": "The energy to part the interface into two relaxed slabs, with the film still strained.", "shortest_distance_across_A": "The shortest distance between an atom of the substrate and one of the film.", "interface_dipole_eV": "How far joining raises the film's levels against the substrate's, from where a common vacuum level puts them."}, "search": ["the learned potential PET-MAD, with D3's dispersion, relaxed 32 placings, and has a work of separation of 1.94 J/m² for this one", "CaMg₂As₂ ends, before relaxing and in one cell of its face, in Mg, As at 0.8 Å, Ca at 2.6 Å", "Ga₂O₃ ends, before relaxing and in one cell of its face, in Ga, O₃ at 0.8 Å, Ga at 1.6 Å, Ga at 2.2 Å"], "other_endings": [], "bonding": "shortest distance across 2.00 Å (O–Mg, the film's atom first); contacts within 1.17 times their covalent radii and 0.7 Å of both atoms' shortest: O–Mg 9.2 per nm² at 2.00–2.16 Å, Ga–As 4.6 per nm² at 2.41 Å, Ga–Mg 1.5 per nm² at 2.92 Å", "structure": {"cell_A": [[8.671, 0.0, 0.0], [-4.335, 7.509, 0.0], [0.0, 0.0, 50.4]], "symbols": "Mg As Ca As Mg Mg As Ca As Mg Mg As Ca As Mg Mg As Ca As Mg Mg As Ca As Mg Mg As Ca As Mg Mg As Ca As Mg Mg As Ca As Mg Mg As Ca As Mg Mg As Ca As Mg Mg As Ca As Mg Mg As Ca As Mg Ga O O O Ga Ga O O O Ga Ga O O O Ga Ga O O O Ga Ga O O O Ga Ga O O O Ga Ga O O O Ga Ga O O O Ga Ga O O O Ga Ga O O O Ga Ga O O O Ga Ga O O O Ga Ga O O O Ga Ga O O O Ga Ga O O O Ga Ga O O O Ga Ga O O O Ga Ga O O O Ga Ga O O O Ga Ga O O O Ga Ga O O O Ga Ga O O O Ga Ga O O O Ga Ga O O O Ga", "substrate_atoms": 60, "positions_from_the_learned_potential_A": [[2.16, 1.26, 6.69], [-0.0, 2.51, 7.31], [0.0, 0.0, 9.14], [2.17, 1.25, 10.89], [0.0, 2.5, 11.71], [2.17, 1.25, 13.61], [0.0, 2.5, 14.43], [0.0, 0.0, 16.21], [2.17, 1.25, 17.99], [0.0, 2.5, 18.81], [2.17, 1.25, 20.71], [-0.01, 2.51, 21.49], [0.12, 0.01, 23.26], [2.17, 1.25, 25.03], [0.91, 3.41, 26.43], [-0.0, 5.01, 6.69], [-2.17, 6.26, 7.31], [-2.16, 3.76, 9.14], [0.0, 5.01, 10.89], [-2.17, 6.26, 11.71], [0.0, 5.01, 13.61], [-2.17, 6.26, 14.43], [-2.17, 3.75, 16.21], [0.0, 5.01, 17.99], [-2.17, 6.26, 18.81], [0.0, 5.01, 20.71], [-2.17, 6.24, 21.49], [-2.17, 3.76, 23.42], [-0.13, 5.28, 24.95], [-3.4, 6.6, 26.43], [6.5, 1.26, 6.69], [4.33, 2.51, 7.31], [4.34, 0.0, 9.14], [6.5, 1.25, 10.89], [4.34, 2.5, 11.71], [6.5, 1.25, 13.61], [4.34, 2.5, 14.43], [4.34, 0.0, 16.21], [6.5, 1.25, 17.99], [4.34, 2.5, 18.81], [6.5, 1.25, 20.71], [4.35, 2.51, 21.49], [4.27, 0.1, 23.26], [6.81, 1.24, 24.95], [4.65, 1.26, 26.43], [4.33, 5.01, 6.69], [2.17, 6.26, 7.31], [2.17, 3.76, 9.14], [4.34, 5.01, 10.89], [2.17, 6.26, 11.71], [4.34, 5.01, 13.61], [2.17, 6.26, 14.43], [2.17, 3.75, 16.21], [4.34, 5.01, 17.99], [2.17, 6.26, 18.81], [4.34, 5.01, 20.71], [2.17, 6.26, 21.53], [2.12, 3.65, 23.26], [4.17, 4.75, 24.95], [2.17, 6.26, 25.98], [-0.72, 6.26, 43.71], [-2.22, 5.32, 43.59], [0.85, 5.43, 43.59], [3.56, 5.53, 43.59], [-3.61, 6.26, 42.71], [-2.16, 3.76, 42.35], [5.07, 4.71, 41.36], [-2.27, 7.04, 41.36], [3.72, 7.03, 41.36], [-0.72, 6.26, 40.51], [-3.61, 6.26, 39.94], [3.62, 0.27, 39.11], [-2.03, 5.5, 39.11], [0.6, 5.5, 39.11], [-2.16, 3.76, 38.29], [-0.72, 6.26, 37.7], [-2.16, 7.24, 36.88], [-0.85, 4.52, 36.88], [5.19, 4.52, 36.88], [-3.61, 6.26, 36.06], [-2.16, 3.76, 35.47], [0.73, 0.27, 34.65], [3.75, 5.5, 34.65], [-2.29, 5.5, 34.65], [-0.72, 6.26, 33.83], [-3.61, 6.26, 33.24], [-0.7, 4.75, 32.41], [0.6, 7.03, 32.37], [-2.03, 7.03, 32.38], [-2.16, 3.76, 31.67], [-0.69, 6.28, 31.0], [-2.13, 5.28, 30.23], [0.87, 5.49, 30.12], [3.49, 5.51, 30.12], [-3.54, 6.22, 29.37], [-2.16, 3.75, 28.87], [5.17, 4.81, 28.03], [-2.16, 7.0, 27.93], [3.61, 7.01, 27.67], [-0.67, 6.04, 27.19], [3.62, 3.76, 43.71], [2.12, 2.82, 43.59], [5.18, 2.93, 43.59], [-0.78, 3.03, 43.59], [0.73, 3.76, 42.71], [2.17, 1.25, 42.35], [0.73, 2.21, 41.36], [2.07, 4.54, 41.36], [-0.61, 4.53, 41.36], [3.62, 3.76, 40.51], [0.73, 3.76, 39.94], [3.62, 5.28, 39.11], [2.3, 3.0, 39.11], [4.93, 3.0, 39.11], [2.17, 1.25, 38.29], [3.62, 3.76, 37.7], [2.17, 4.74, 36.88], [3.49, 2.01, 36.88], [0.86, 2.01, 36.88], [0.73, 3.76, 36.06], [2.17, 1.25, 35.47], [0.73, 5.28, 34.65], [-0.59, 3.0, 34.65], [2.04, 3.0, 34.65], [3.62, 3.76, 33.83], [0.73, 3.76, 33.24], [3.61, 2.24, 32.38], [4.92, 4.53, 32.41], [2.29, 4.51, 32.37], [2.17, 1.25, 31.59], [3.59, 3.77, 31.0], [2.15, 2.79, 30.11], [5.17, 3.03, 30.23], [-0.86, 2.96, 30.23], [0.66, 3.72, 29.37], [2.17, 1.25, 28.72], [0.64, 2.13, 27.93], [2.1, 4.63, 27.68], [-0.59, 4.39, 28.03], [3.78, 3.91, 27.19], [-0.72, 1.25, 43.71], [6.45, 0.31, 43.59], [0.85, 0.42, 43.59], [3.56, 0.52, 43.59], [5.07, 1.25, 42.71], [2.17, 6.26, 42.35], [0.73, 7.22, 41.36], [6.4, 2.03, 41.36], [3.72, 2.02, 41.36], [-0.72, 1.25, 40.51], [5.06, 1.25, 39.94], [-0.72, 2.77, 39.11], [6.64, 0.49, 39.11], [0.6, 0.5, 39.11], [2.17, 6.26, 38.29], [-0.72, 1.25, 37.7], [6.51, 2.24, 36.88], [3.49, 7.02, 36.88], [0.86, 7.02, 36.88], [5.06, 1.25, 36.06], [2.17, 6.26, 35.47], [5.06, 2.77, 34.65], [3.75, 0.49, 34.65], [6.38, 0.5, 34.65], [-0.72, 1.25, 33.83], [5.06, 1.25, 33.24], [3.63, 7.24, 32.37], [0.6, 2.01, 32.38], [6.64, 1.99, 32.41], [2.17, 6.26, 31.61], [7.96, 1.22, 31.0], [6.5, 0.27, 30.12], [0.85, 0.46, 30.11], [3.52, 0.51, 30.11], [5.06, 1.33, 29.37], [2.17, 6.26, 28.8], [0.8, 7.13, 27.67], [6.27, 2.07, 28.03], [3.69, 2.14, 27.93], [7.74, 1.31, 27.18]], "relaxed_positions_A": [[2.16, 1.26, 6.69], [-0.0, 2.51, 7.31], [0.0, 0.0, 9.14], [2.17, 1.25, 10.89], [0.0, 2.5, 11.71], [2.17, 1.25, 13.61], [0.0, 2.5, 14.43], [0.0, 0.0, 16.21], [2.17, 1.25, 17.99], [0.0, 2.5, 18.81], [2.17, 1.25, 20.71], [-0.02, 2.51, 21.52], [0.11, 0.03, 23.25], [2.16, 1.25, 25.09], [0.93, 3.37, 26.44], [-0.0, 5.01, 6.69], [-2.17, 6.26, 7.31], [-2.16, 3.76, 9.14], [0.0, 5.01, 10.89], [-2.17, 6.26, 11.71], [0.0, 5.01, 13.61], [-2.17, 6.26, 14.43], [-2.17, 3.75, 16.21], [0.0, 5.01, 17.99], [-2.17, 6.26, 18.81], [0.0, 5.01, 20.71], [-2.17, 6.24, 21.52], [-2.17, 3.75, 23.42], [-0.15, 5.29, 25.03], [-3.38, 6.64, 26.44], [6.5, 1.26, 6.69], [4.33, 2.51, 7.31], [4.34, 0.0, 9.14], [6.5, 1.25, 10.89], [4.34, 2.5, 11.71], [6.5, 1.25, 13.61], [4.34, 2.5, 14.43], [4.34, 0.0, 16.21], [6.5, 1.25, 17.99], [4.34, 2.5, 18.81], [6.5, 1.25, 20.71], [4.35, 2.51, 21.52], [4.26, 0.09, 23.25], [6.82, 1.24, 25.03], [4.61, 1.26, 26.44], [4.33, 5.01, 6.69], [2.17, 6.26, 7.31], [2.17, 3.76, 9.14], [4.34, 5.01, 10.89], [2.17, 6.26, 11.71], [4.34, 5.01, 13.61], [2.17, 6.26, 14.43], [2.17, 3.75, 16.21], [4.34, 5.01, 17.99], [2.17, 6.26, 18.81], [4.34, 5.01, 20.71], [2.17, 6.26, 21.56], [2.13, 3.64, 23.26], [4.17, 4.75, 25.02], [2.17, 6.26, 25.93], [-0.72, 6.26, 43.73], [-2.22, 5.32, 43.61], [0.85, 5.43, 43.61], [3.56, 5.53, 43.61], [-3.61, 6.26, 42.73], [-2.16, 3.76, 42.37], [5.07, 4.71, 41.38], [-2.27, 7.04, 41.38], [3.72, 7.03, 41.38], [-0.72, 6.26, 40.53], [-3.61, 6.26, 39.96], [3.62, 0.27, 39.13], [-2.03, 5.5, 39.13], [0.6, 5.5, 39.13], [-2.16, 3.76, 38.31], [-0.72, 6.26, 37.72], [-2.16, 7.24, 36.9], [-0.85, 4.52, 36.9], [5.19, 4.52, 36.9], [-3.61, 6.26, 36.08], [-2.16, 3.76, 35.49], [0.73, 0.27, 34.67], [3.75, 5.5, 34.67], [-2.29, 5.5, 34.67], [-0.72, 6.26, 33.85], [-3.61, 6.26, 33.26], [-0.71, 4.75, 32.46], [0.6, 7.02, 32.43], [-2.03, 7.03, 32.44], [-2.16, 3.76, 31.69], [-0.7, 6.27, 31.03], [-2.15, 5.29, 30.29], [0.87, 5.49, 30.19], [3.49, 5.51, 30.19], [-3.56, 6.24, 29.37], [-2.16, 3.76, 28.92], [5.16, 4.79, 28.1], [-2.17, 7.0, 28.0], [3.65, 7.01, 27.8], [-0.66, 6.05, 27.25], [3.62, 3.76, 43.73], [2.12, 2.82, 43.61], [5.18, 2.93, 43.61], [-0.78, 3.02, 43.61], [0.73, 3.76, 42.73], [2.17, 1.25, 42.37], [0.73, 2.21, 41.38], [2.06, 4.53, 41.38], [-0.61, 4.53, 41.38], [3.62, 3.76, 40.53], [0.73, 3.76, 39.96], [3.62, 5.28, 39.13], [2.3, 3.0, 39.13], [4.93, 3.0, 39.13], [2.17, 1.25, 38.31], [3.62, 3.76, 37.72], [2.17, 4.74, 36.9], [3.49, 2.01, 36.9], [0.85, 2.01, 36.9], [0.73, 3.76, 36.08], [2.17, 1.25, 35.49], [0.73, 5.28, 34.67], [-0.59, 3.0, 34.67], [2.04, 3.0, 34.67], [3.62, 3.76, 33.85], [0.73, 3.76, 33.26], [3.6, 2.23, 32.44], [4.92, 4.52, 32.46], [2.3, 4.52, 32.43], [2.17, 1.25, 31.62], [3.6, 3.76, 31.03], [2.15, 2.79, 30.18], [5.17, 3.0, 30.3], [-0.85, 2.98, 30.3], [0.68, 3.72, 29.37], [2.17, 1.25, 28.76], [0.65, 2.14, 28.0], [2.08, 4.6, 27.8], [-0.6, 4.4, 28.1], [3.77, 3.92, 27.25], [-0.72, 1.25, 43.73], [6.45, 0.31, 43.61], [0.85, 0.42, 43.61], [3.56, 0.52, 43.61], [5.06, 1.25, 42.73], [2.17, 6.26, 42.37], [0.73, 7.22, 41.38], [6.4, 2.03, 41.38], [3.72, 2.02, 41.38], [-0.72, 1.25, 40.53], [5.06, 1.25, 39.96], [-0.72, 2.77, 39.13], [6.64, 0.49, 39.13], [0.6, 0.49, 39.13], [2.17, 6.26, 38.31], [-0.72, 1.25, 37.72], [6.51, 2.24, 36.9], [3.49, 7.02, 36.9], [0.85, 7.02, 36.9], [5.06, 1.25, 36.08], [2.17, 6.26, 35.49], [5.06, 2.77, 34.67], [3.75, 0.49, 34.67], [6.38, 0.49, 34.67], [-0.72, 1.25, 33.85], [5.06, 1.25, 33.26], [3.62, 7.24, 32.43], [0.61, 2.0, 32.44], [6.64, 2.0, 32.46], [2.17, 6.26, 31.63], [7.96, 1.23, 31.03], [6.49, 0.27, 30.19], [0.85, 0.47, 30.18], [3.51, 0.51, 30.18], [5.06, 1.31, 29.37], [2.17, 6.26, 28.85], [0.78, 7.17, 27.79], [6.29, 2.08, 28.1], [3.7, 2.13, 27.99], [7.74, 1.3, 27.25]], "largest_force_eV_per_A": 0.025}, "notes_on_the_results": {"warnings": ["The joined cell has rearranged, moving an atom of Mg in CaMg₂As₂ by 1.4 Å, and another search could end elsewhere."]}, "run_times": ["structure search with the learned potential PET-MAD and D3 (180 atoms): 558 s on 16 vCPUs (AMD EPYC).", "r²SCAN+rVV10 potentials and edges of a bulk crystal in our DFT code, 2 runs (5 to 10 atoms): 5 to 8 s each on 16 vCPUs (AMD EPYC).", "HSE06 band edges of a bulk crystal in our DFT code, 2 runs (5 to 10 atoms): 7 to 8 s each on 16 vCPUs (AMD EPYC).", "r²SCAN+rVV10 relaxation of a slab in our DFT code, 3 runs (60 to 180 atoms): 51 to 330 s each on 16 vCPUs (AMD EPYC, Intel Xeon).", "r²SCAN+rVV10 single point of a slab in our DFT code, 3 runs (60 to 180 atoms): 102 to 360 s each on 16 vCPUs (AMD EPYC)."]}